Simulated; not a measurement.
{"series": "Ordered monolayers: R = undecyl; bare Ta(110); 5.21 molecules per nm²", "what_changes": "the head", "about": "These values are gathered from the members' own records, and the series may have further members that aren't given here. A pair of members is compared in the methods that have both. The methods disagree on it if two put it in opposite orders, each by more than any stated margin, and it's otherwise too close to tell if one is within that margin. Signs are counted likewise. A percentage is null where the mean size is within the margin. Agreement between methods doesn't show that they're right.", "quantities": [{"quantity": "the energy of the equation, per molecule, in eV", "methods_and_checks": ["Plane-wave PAW DFT in VASP 6.6.1, at 0 K with no vibrations. rev-vdW-DF2 relaxed the structures, and r²SCAN+rVV10, optB88-vdW and BEEF-vdW are single points on those. These calculations missed our marks against measured monolayers, as their changes of work function are off by 69 to 87%, mostly too negative, and their energies are unchecked. A second, harder search of 55 random layers found a packing over 0.1 eV lower for 3 of them, by up to 0.3 eV (16%). It moved their changes of work function, which depend strongly on the packing, by about 0.14 eV (12%) on average, and by up to 1.6 eV."], "members": [{"member": "R–COOH → RCOO* + ½ H₂", "note": "A carboxylate has bent over, and binds through its carbon too, with two single C–O bonds. Its dipole is unlike the upright form's.", "rev-vdW-DF2": -3.99, "r²SCAN+rVV10": -4.35, "optB88-vdW": -4.38, "BEEF-vdW": -3.22}, {"member": "R–PO(OH)₂ → RPO₃H* + ½ H₂", "rev-vdW-DF2": -3.82, "r²SCAN+rVV10": -4.12, "optB88-vdW": -4.33, "BEEF-vdW": -3.07}, {"member": "R–SH → RS* + ½ H₂", "rev-vdW-DF2": -3.44, "r²SCAN+rVV10": -3.74, "optB88-vdW": -3.73, "BEEF-vdW": -2.85}], "agreement": {"margin": 0.1, "all methods": {"on_each_member's_sign": {"agree": 3, "disagree": 0}, "on_each_pair's_order": {"agree": 2, "disagree": 0, "too_close_to_tell": 1}}, "r²SCAN+rVV10 against rev-vdW-DF2": {"on_each_member's_sign": {"agree": 3, "disagree": 0}, "on_each_pair's_order": {"agree": 3, "disagree": 0}, "mean_difference": -0.32, "mean_absolute_difference_as_percent_of_the_mean_size": 8.5, "mean_absolute_difference_in_changes_between_members_as_percent_of_their_mean_size": 10.9}, "optB88-vdW against rev-vdW-DF2": {"on_each_member's_sign": {"agree": 3, "disagree": 0}, "on_each_pair's_order": {"agree": 2, "disagree": 0, "too_close_to_tell": 1}, "mean_difference": -0.397, "mean_absolute_difference_as_percent_of_the_mean_size": 10.6, "mean_absolute_difference_in_changes_between_members_as_percent_of_their_mean_size": 40.0}, "BEEF-vdW against rev-vdW-DF2": {"on_each_member's_sign": {"agree": 3, "disagree": 0}, "on_each_pair's_order": {"agree": 3, "disagree": 0}, "mean_difference": 0.703, "mean_absolute_difference_as_percent_of_the_mean_size": 18.8, "mean_absolute_difference_in_changes_between_members_as_percent_of_their_mean_size": 32.7}}}, {"quantity": "the change of work function, in eV", "methods_and_checks": ["Plane-wave PAW DFT in VASP 6.6.1, at 0 K with no vibrations. rev-vdW-DF2 relaxed the structures, and r²SCAN+rVV10, optB88-vdW and BEEF-vdW are single points on those. These calculations missed our marks against measured monolayers, as their changes of work function are off by 69 to 87%, mostly too negative, and their energies are unchecked. A second, harder search of 55 random layers found a packing over 0.1 eV lower for 3 of them, by up to 0.3 eV (16%). It moved their changes of work function, which depend strongly on the packing, by about 0.14 eV (12%) on average, and by up to 1.6 eV."], "members": [{"member": "R–COOH → RCOO* + ½ H₂", "note": "A carboxylate has bent over, and binds through its carbon too, with two single C–O bonds. Its dipole is unlike the upright form's.", "rev-vdW-DF2": -1.29, "r²SCAN+rVV10": -1.43, "optB88-vdW": -1.21, "BEEF-vdW": -1.17}, {"member": "R–PO(OH)₂ → RPO₃H* + ½ H₂", "rev-vdW-DF2": -2.79, "r²SCAN+rVV10": -2.99, "optB88-vdW": -2.75, "BEEF-vdW": -2.72}, {"member": "R–SH → RS* + ½ H₂", "rev-vdW-DF2": -2.5, "r²SCAN+rVV10": -2.69, "optB88-vdW": -2.46, "BEEF-vdW": -2.42}], "agreement": {"margin": 0.3, "all methods": {"on_each_member's_sign": {"agree": 3, "disagree": 0}, "on_each_pair's_order": {"agree": 2, "disagree": 0, "too_close_to_tell": 1}}, "r²SCAN+rVV10 against rev-vdW-DF2": {"on_each_member's_sign": {"agree": 3, "disagree": 0}, "on_each_pair's_order": {"agree": 2, "disagree": 0, "too_close_to_tell": 1}, "mean_difference": -0.177, "mean_absolute_difference_as_percent_of_the_mean_size": 8.1, "mean_absolute_difference_in_changes_between_members_as_percent_of_their_mean_size": 4.0}, "optB88-vdW against rev-vdW-DF2": {"on_each_member's_sign": {"agree": 3, "disagree": 0}, "on_each_pair's_order": {"agree": 2, "disagree": 0, "too_close_to_tell": 1}, "mean_difference": 0.0533, "mean_absolute_difference_as_percent_of_the_mean_size": 2.4, "mean_absolute_difference_in_changes_between_members_as_percent_of_their_mean_size": 2.7}, "BEEF-vdW against rev-vdW-DF2": {"on_each_member's_sign": {"agree": 3, "disagree": 0}, "on_each_pair's_order": {"agree": 2, "disagree": 0, "too_close_to_tell": 1}, "mean_difference": 0.09, "mean_absolute_difference_as_percent_of_the_mean_size": 4.1, "mean_absolute_difference_in_changes_between_members_as_percent_of_their_mean_size": 3.3}}}]}